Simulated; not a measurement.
{"series": "Paramagnetic pairs with an interstitial F in 4H-SiC, at the charge -1", "what_changes": "its partner (a small v is a vacancy)", "about": "These values are gathered from the members' own records, and the series may have further members that aren't given here. A pair of members is compared in the methods that have both. The methods disagree on it if two put it in opposite orders, each by more than any stated margin, and it's otherwise too close to tell if one is within that margin. Signs are counted likewise. A percentage is null where the mean size is within the margin. Agreement between methods doesn't show that they're right.", "quantities": [{"quantity": "the principal hyperfine coupling of ¹³C, for the shell and along the axis where it's largest in HSE06, in MHz", "methods_and_checks": ["These are calculated by DFT in VASP, in HSE06, a dielectric-dependent PBE0, r²SCAN and PBEsol, all at HSE06's static structure, with no spin–orbit coupling. Even in the hybrids, a small isotropic part can be off by tens of per cent or more for that reason, as each record's tests on radicals show. Each cell has one k-point. For the same spin density a coupling goes as 1/S. Against measured couplings, HSE06's median error in size was 7% for nuclei other than transition-metal guests' own, which passed our check, and 39% for those, which missed it: d³ and d⁵ ions were too small, and the d⁷ and d⁸ ions of Co, Ni and Cu too large."], "members": [{"member": "Al_Si, S = 1/2", "note": "on the hexagonal site of Si; never the lowest charge", "HSE06": 173.0, "DD-PBE0": 163.0, "r²SCAN": 221.0, "PBEsol": 138.0}, {"member": "B_C, S = 1/2", "note": "on the quasi-cubic site of C; never the lowest charge", "HSE06": 18.6, "DD-PBE0": 18.1, "r²SCAN": 21.3, "PBEsol": 17.1}, {"member": "B_Si, S = 1/2", "note": "on the quasi-cubic site of Si; never the lowest charge", "HSE06": 186.0, "DD-PBE0": 177.0, "r²SCAN": 240.0, "PBEsol": 158.0}, {"member": "Cl_C, S = 1/2", "note": "on the hexagonal site of C", "HSE06": 27.5, "DD-PBE0": 26.3, "r²SCAN": 31.3, "PBEsol": 21.7}, {"member": "F_i, S = 1/2", "note": "never the lowest charge", "HSE06": 222.0, "DD-PBE0": 212.0, "r²SCAN": 282.0, "PBEsol": 188.0}, {"member": "Ga_Si, S = 1/2", "note": "on the hexagonal site of Si; never the lowest charge", "HSE06": 176.0, "DD-PBE0": 165.0, "r²SCAN": 225.0, "PBEsol": 140.0}, {"member": "Sc_Si, S = 1/2", "note": "on the quasi-cubic site of Si; never the lowest charge", "HSE06": 174.0, "DD-PBE0": 159.0, "r²SCAN": 214.0, "PBEsol": 121.0}, {"member": "V_Si, S = 1/2", "note": "on the hexagonal site of Si", "HSE06": -23.4, "DD-PBE0": -19.1, "r²SCAN": -19.2, "PBEsol": -14.5}, {"member": "v_Si, S = 1", "note": "on the hexagonal site of Si; another state is close", "HSE06": 104.0, "DD-PBE0": 98.0, "r²SCAN": 122.0, "PBEsol": 86.6}], "agreement": {"margin": 1.0, "all methods": {"on_each_member's_sign": {"agree": 9, "disagree": 0}, "on_each_pair's_order": {"agree": 35, "disagree": 0, "too_close_to_tell": 1}}, "DD-PBE0 against HSE06": {"on_each_member's_sign": {"agree": 9, "disagree": 0}, "on_each_pair's_order": {"agree": 35, "disagree": 0, "too_close_to_tell": 1}, "mean_difference": -6.49, "mean_absolute_difference_as_percent_of_the_mean_size": 6.1, "mean_absolute_difference_in_changes_between_members_as_percent_of_their_mean_size": 7.0}, "r²SCAN against HSE06": {"on_each_member's_sign": {"agree": 9, "disagree": 0}, "on_each_pair's_order": {"agree": 35, "disagree": 0, "too_close_to_tell": 1}, "mean_difference": 31.1, "mean_absolute_difference_as_percent_of_the_mean_size": 25.3, "mean_absolute_difference_in_changes_between_members_as_percent_of_their_mean_size": 27.0}, "PBEsol against HSE06": {"on_each_member's_sign": {"agree": 9, "disagree": 0}, "on_each_pair's_order": {"agree": 35, "disagree": 0, "too_close_to_tell": 1}, "mean_difference": -22.4, "mean_absolute_difference_as_percent_of_the_mean_size": 19.9, "mean_absolute_difference_in_changes_between_members_as_percent_of_their_mean_size": 23.0}}}, {"quantity": "the principal hyperfine coupling of ²⁹Si, for the shell and along the axis where it's largest in HSE06, in MHz", "methods_and_checks": ["These are calculated by DFT in VASP, in HSE06, a dielectric-dependent PBE0, r²SCAN and PBEsol, all at HSE06's static structure, with no spin–orbit coupling. Even in the hybrids, a small isotropic part can be off by tens of per cent or more for that reason, as each record's tests on radicals show. Each cell has one k-point. For the same spin density a coupling goes as 1/S. Against measured couplings, HSE06's median error in size was 7% for nuclei other than transition-metal guests' own, which passed our check, and 39% for those, which missed it: d³ and d⁵ ions were too small, and the d⁷ and d⁸ ions of Co, Ni and Cu too large."], "members": [{"member": "Al_Si, S = 1/2", "note": "on the hexagonal site of Si; never the lowest charge", "HSE06": 31.5, "DD-PBE0": 28.2, "r²SCAN": 30.4, "PBEsol": 20.6}, {"member": "B_C, S = 1/2", "note": "on the quasi-cubic site of C; never the lowest charge", "HSE06": -89.5, "DD-PBE0": -82.2, "r²SCAN": -85.1, "PBEsol": -69.7}, {"member": "B_Si, S = 1/2", "note": "on the quasi-cubic site of Si; never the lowest charge", "HSE06": -34.8, "DD-PBE0": -35.5, "r²SCAN": -38.4, "PBEsol": -37.2}, {"member": "Cl_C, S = 1/2", "note": "on the hexagonal site of C. In PBEsol this coupling differs between the one k-point and a mesh by 12% of the larger.", "HSE06": -184.0, "DD-PBE0": -167.0, "r²SCAN": -201.0, "PBEsol": -123.0}, {"member": "F_i, S = 1/2", "note": "never the lowest charge", "HSE06": 26.9, "DD-PBE0": 23.0, "r²SCAN": 27.6, "PBEsol": 16.5}, {"member": "Ga_Si, S = 1/2", "note": "on the hexagonal site of Si; never the lowest charge", "HSE06": 31.5, "DD-PBE0": 28.3, "r²SCAN": 30.5, "PBEsol": 20.8}, {"member": "Sc_Si, S = 1/2", "note": "on the quasi-cubic site of Si; never the lowest charge", "HSE06": 33.0, "DD-PBE0": 28.9, "r²SCAN": 28.8, "PBEsol": 19.2}, {"member": "V_Si, S = 1/2", "note": "on the hexagonal site of Si. In PBEsol this coupling differs between the one k-point and a mesh by 11% of the larger.", "HSE06": -28.0, "DD-PBE0": -31.2, "r²SCAN": -35.5, "PBEsol": -39.4}, {"member": "v_Si, S = 1", "note": "on the hexagonal site of Si; another state is close", "HSE06": 14.0, "DD-PBE0": 12.5, "r²SCAN": 13.2, "PBEsol": 10.0}], "agreement": {"margin": 1.0, "all methods": {"on_each_member's_sign": {"agree": 9, "disagree": 0}, "on_each_pair's_order": {"agree": 32, "disagree": 3, "too_close_to_tell": 1}}, "DD-PBE0 against HSE06": {"on_each_member's_sign": {"agree": 9, "disagree": 0}, "on_each_pair's_order": {"agree": 33, "disagree": 0, "too_close_to_tell": 3}, "mean_difference": 0.489, "mean_absolute_difference_as_percent_of_the_mean_size": 9.3, "mean_absolute_difference_in_changes_between_members_as_percent_of_their_mean_size": 8.8}, "r²SCAN against HSE06": {"on_each_member's_sign": {"agree": 9, "disagree": 0}, "on_each_pair's_order": {"agree": 33, "disagree": 2, "too_close_to_tell": 1}, "mean_difference": -3.34, "mean_absolute_difference_as_percent_of_the_mean_size": 8.5, "mean_absolute_difference_in_changes_between_members_as_percent_of_their_mean_size": 8.4}, "PBEsol against HSE06": {"on_each_member's_sign": {"agree": 9, "disagree": 0}, "on_each_pair's_order": {"agree": 32, "disagree": 3, "too_close_to_tell": 1}, "mean_difference": 1.91, "mean_absolute_difference_as_percent_of_the_mean_size": 30.5, "mean_absolute_difference_in_changes_between_members_as_percent_of_their_mean_size": 29.4}}}]}